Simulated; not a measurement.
{"material": "Pmn2₁ Cu₃PSe₄(110) on P4₂/mnm MnF₂(100)", "family": "junctions of semiconductors and insulators", "design": {"substrate": "MnF2", "film": "Cu3PSe4", "fit": 1}, "method": "One abrupt interface between two stoichiometric slabs in vacuum, at 0 K, with the film strained to the substrate. Indices are on the axes of each space group's standard setting. Each crystal was relaxed beforehand in r²SCAN+rVV10 in VASP. The learned potential PET-MAD ranked its faces and endings, and with D3 chose the arrangement, and but for magnetic metals and some other magnets set the film's thinning and inner displacements and each slab's far face, which DFT holds as they are. r²SCAN+rVV10 in our DFT code (PAW, 480 eV, dipole correction) relaxed up to 6 Å on each side of the interface, and the same atoms of each slab alone, for up to three pairs of endings. The values are those of the pair with the highest work of separation less the cost of its two cuts, which is the potential's less what the bare slabs gain in DFT. Band edges are those of the unstrained bulk crystals in HSE06, plus any spin–orbit shift from r²SCAN in VASP, lined up by the atoms' potentials in each slab's middle, and followed to the interface along any field there.", "check_against_measurements": {"summary": "The valence offsets were compared with published measurements on 103 pairs, whatever face was measured, and the conduction offsets on 40, many of them derived from measured gaps. They were 0.91 and 0.93 eV off (root mean square). Half of the valence offsets were within 0.38 eV, but 19 missed by over 1 eV, and the worst by 3.9 eV. Sorted afterwards, those with a face that is said to be made neutral by a partly filled plane, or with a warning of a field, did no better than predicting no change, and those with a gap of over 6 eV were about 1.2 eV off. The work and the dipole are unchecked. About a fifth of the library was added after this comparison: most of its magnets, ordered alloys and semimetals, every crystal of over 24 atoms, and those with Pr, Nd or a noble gas.", "properties": {"valence offset": {"bar": "missed, with a mean error in a change of 0.92 eV, against a bar of 0.35 and 1.76 for predicting no change", "least_change_taken_as_resolved": "0.95 eV"}, "conduction offset": {"bar": "missed, with a mean error in a change of 0.70 eV, against a bar of 0.35 and 1.42 for predicting no change", "least_change_taken_as_resolved": "0.95 eV"}}}, "warnings": ["HSE06 can miss a magnet's gap by over 1 eV. It makes those of iron(III)'s and chromium(III)'s oxides too wide, and those of manganese(II)'s compounds too narrow.", "Nothing tests how far the two crystals would react in time, or whether this interface could be grown. Other faces, endings or oxygen contents can give very different values."], "substrate": {"formula": "MnF2", "space_group": "P4_2/mnm", "lattice_lengths_A": [4.835, 4.835, 3.29], "face": "(100)", "cells_in_the_ending": 1, "outer_planes_before_relaxing": "F, Mn at 0.9 Å, F at 1.9 Å, F at 2.4 Å", "on_the_relaxed_bare_face": "each element's outermost atom lies at a depth of 0.0 Å for F and 0.9 Å for Mn", "space_group_note": "The group is that without the spins. The cell was relaxed in a magnetic order of lower symmetry.", "hse06_gap_eV": 4.82, "r2scan_rvv10_gap_without_spin_orbit_coupling_eV": 2.88, "spin_orbit_coupling_included": false, "bare_ionisation_energy_eV": 7.56, "bare_electron_affinity_eV": 2.75}, "film": {"formula": "Cu3PSe4", "space_group": "Pmn2_1", "lattice_lengths_A": [7.638, 6.639, 6.357], "face": "(110)", "cells_in_the_ending": 1, "outer_planes_before_relaxing": "CuSe, CuSe at 0.4 Å, CuSe at 1.2 Å, PSe at 1.7 Å", "on_the_relaxed_bare_face": "each element's outermost atom lies at a depth of 0.0 Å for Se, 0.8 Å for Cu and 1.6 Å for P", "note": "The lattice lengths are the unstrained crystal's, and the bare levels the strained film's.", "hse06_gap_eV": 1.07, "r2scan_rvv10_gap_without_spin_orbit_coupling_eV": 0.37, "spin_orbit_coupling_included": true, "bare_ionisation_energy_eV": 5.13, "bare_electron_affinity_eV": 4.06}, "fit": "1 cell of Cu₃PSe₄(110) on 4 of MnF₂(100), with [001] along [001], in 63.6 Å² and 176 atoms; the film is strained by +3.5% and −4.4% in the plane and +0.9% along its normal", "values": {"valence_offset_eV": 1.79, "conduction_offset_eV": -1.96, "work_of_separation_J_per_m2": 0.29, "shortest_distance_across_A": 2.76, "interface_dipole_eV": -0.64, "alignment": "straddling (type I), with the lower conduction edge in Cu₃PSe₄ and the higher valence edge in Cu₃PSe₄"}, "standard_errors": {}, "definitions": {"valence_offset_eV": "The film's valence edge less the substrate's.", "conduction_offset_eV": "The film's conduction edge less the substrate's.", "work_of_separation_J_per_m2": "The energy to part the interface into two relaxed slabs, with the film still strained.", "shortest_distance_across_A": "The shortest distance between an atom of the substrate and one of the film.", "interface_dipole_eV": "How far joining raises the film's levels against the substrate's, from where a common vacuum level puts them."}, "search": ["the learned potential PET-MAD, with D3's dispersion, relaxed 32 placings, and has a work of separation of 0.44 J/m² for this one", "MnF₂ ends, before relaxing and in one cell of its face, in F, Mn at 0.9 Å, F at 1.9 Å, F at 2.4 Å", "Cu₃PSe₄ ends, before relaxing and in one cell of its face, in CuSe, CuSe at 0.4 Å, CuSe at 1.2 Å, PSe at 1.7 Å", "the potential has no spin, and was given Zn in place of Mn", "in the search, magnetic MnF₂ kept its bulk's structure throughout"], "other_endings": [], "bonding": "shortest distance across 2.76 Å (Se–F, the film's atom first); contacts within 1.17 times their covalent radii and 0.7 Å of both atoms' shortest: Se–Mn 1.6 per nm² at 2.85 Å", "magnetism": ["bulk MnF₂ is antiferromagnetic, with 4.6 µB on Mn, which came lowest from 7 collinear starts in VASP's r²SCAN before it was relaxed, by 15 meV for each magnetic atom; longer and non-collinear orders weren't tried, and the real crystal's may differ", "in our DFT code's spheres, which differ from VASP's, its magnetic atoms nearest the interface have 4.1 µB on Mn, against 4.1 µB on Mn at the bare face; inside the slab they have 4.2 µB on Mn", "MnF₂'s cells are counted as magnetic ones, and its slab's moments needn't cancel", "with spins started as in the bulk, the joined cell has 0.0 µB, and its parts 0.0"], "moments_of_the_structures_atoms_bohr_magnetons": [-0.07, -4.18, -0.02, 0.02, 4.2, 0.03, -0.03, -4.2, -0.03, 0.03, 4.2, 0.03, -0.03, -4.2, -0.03, 0.03, 4.19, 0.03, -0.03, -4.19, -0.02, 0.02, 4.12, 0.08, -0.07, -4.18, -0.02, 0.02, 4.2, 0.03, -0.03, -4.2, -0.03, 0.03, 4.2, 0.03, -0.03, -4.2, -0.03, 0.03, 4.2, 0.03, -0.03, -4.2, -0.01, 0.02, 4.07, 0.08, -0.07, -4.18, -0.02, 0.02, 4.2, 0.03, -0.03, -4.2, -0.03, 0.03, 4.2, 0.03, -0.03, -4.2, -0.03, 0.03, 4.19, 0.03, -0.03, -4.2, -0.03, 0.02, 4.08, 0.08, -0.07, -4.18, -0.02, 0.02, 4.2, 0.03, -0.03, -4.2, -0.03, 0.03, 4.2, 0.03, -0.03, -4.2, -0.03, 0.03, 4.2, 0.03, -0.03, -4.2, -0.01, 0.01, 4.11, 0.07, 0.0, -0.0, 0.0, 0.0, 0.0, 0.0, 0.0, 0.0, 0.0, -0.0, 0.0, 0.0, 0.0, 0.0, 0.0, 0.0, 0.0, 0.0, 0.0, 0.0, 0.0, 0.0, 0.0, 0.0, 0.0, 0.0, 0.0, -0.0, -0.0, 0.0, 0.0, 0.0, 0.0, 0.0, 0.0, 0.0, 0.0, 0.0, 0.0, 0.0, 0.0, 0.0, 0.0, 0.0, 0.0, 0.0, 0.0, 0.0, 0.0, 0.0, 0.0, 0.0, 0.0, 0.0, 0.0, 0.0, -0.0, 0.0, 0.0, 0.0, 0.0, 0.0, 0.0, 0.0, 0.0, 0.0, 0.0, 0.0, 0.0, 0.0, 0.0, 0.0, 0.0, 0.0, 0.0, 0.0, 0.0, 0.0, 0.01, 0.0], "structure": {"cell_A": [[6.579, 0.0, 0.0], [0.0, 9.671, 0.0], [0.0, 0.0, 60.48]], "symbols": "F Mn F F Mn F F Mn F F Mn F F Mn F F Mn F F Mn F F Mn F F Mn F F Mn F F Mn F F Mn F F Mn F F Mn F F Mn F F Mn F F Mn F F Mn F F Mn F F Mn F F Mn F F Mn F F Mn F F Mn F F Mn F F Mn F F Mn F F Mn F F Mn F F Mn F F Mn F F Mn F Cu Se Se Cu Cu Se P Se Se P Se Cu Cu Se Se Cu Cu Se Se Cu Cu Se P Se Se P Se Cu Cu Se Se Cu Cu Se Se Cu Cu Se P Se Se P Se Cu Cu Se Se Cu Cu Se Se Cu Cu Se P Se Se P Se Cu Cu Se Se Cu Cu Se Se Cu Cu Se P Se Se P Se Cu Cu Se Se Cu", "substrate_atoms": 96, "positions_from_the_learned_potential_A": [[0.0, 1.47, 7.88], [1.64, 2.42, 8.83], [0.0, 3.37, 9.78], [1.64, 0.95, 10.3], [0.0, 4.84, 11.25], [1.64, 3.89, 12.19], [0.0, 1.47, 12.72], [1.64, 2.42, 13.66], [0.0, 3.37, 14.61], [1.64, 0.95, 15.13], [0.0, 4.84, 16.08], [1.64, 3.89, 17.03], [0.0, 1.47, 17.55], [1.64, 2.42, 18.5], [0.0, 3.37, 19.45], [1.64, 0.95, 19.97], [0.0, 4.84, 20.92], [1.64, 3.89, 21.86], [0.0, 1.47, 22.39], [1.64, 2.42, 23.33], [0.0, 3.37, 24.28], [1.64, 0.95, 24.8], [0.0, 0.0, 25.75], [1.64, 3.89, 26.7], [0.0, 6.31, 7.88], [1.64, 7.25, 8.83], [0.0, 8.2, 9.78], [1.64, 5.78, 10.3], [0.0, 9.67, 11.25], [1.64, 8.72, 12.19], [0.0, 6.31, 12.72], [1.64, 7.25, 13.66], [0.0, 8.2, 14.61], [1.64, 5.78, 15.13], [0.0, 9.67, 16.08], [1.64, 8.72, 17.03], [0.0, 6.31, 17.55], [1.64, 7.25, 18.5], [0.0, 8.2, 19.45], [1.64, 5.78, 19.97], [0.0, 0.0, 20.92], [1.64, 8.72, 21.86], [0.0, 6.31, 22.39], [1.64, 7.25, 23.33], [0.0, 8.2, 24.28], [1.64, 5.78, 24.8], [0.0, 4.84, 25.75], [1.64, 8.72, 26.7], [3.29, 1.47, 7.88], [4.93, 2.42, 8.83], [3.29, 3.37, 9.78], [4.93, 0.95, 10.3], [3.29, 4.84, 11.25], [4.93, 3.89, 12.19], [3.29, 1.47, 12.72], [4.93, 2.42, 13.66], [3.29, 3.37, 14.61], [4.93, 0.95, 15.13], [3.29, 4.84, 16.08], [4.93, 3.89, 17.03], [3.29, 1.47, 17.55], [4.93, 2.42, 18.5], [3.29, 3.37, 19.45], [4.93, 0.95, 19.97], [3.29, 4.84, 20.92], [4.93, 3.89, 21.86], [3.29, 1.47, 22.39], [4.93, 2.42, 23.33], [3.29, 3.37, 24.28], [4.93, 0.95, 24.8], [3.29, 0.0, 25.75], [4.93, 3.89, 26.7], [3.29, 6.31, 7.88], [4.93, 7.25, 8.83], [3.29, 8.2, 9.78], [4.93, 5.78, 10.3], [3.29, 9.67, 11.25], [4.93, 8.72, 12.19], [3.29, 6.31, 12.72], [4.93, 7.25, 13.66], [3.29, 8.2, 14.61], [4.93, 5.78, 15.13], [3.29, 9.67, 16.08], [4.93, 8.72, 17.03], [3.29, 6.31, 17.55], [4.93, 7.25, 18.5], [3.29, 8.2, 19.45], [4.93, 5.78, 19.97], [3.29, 0.0, 20.92], [4.93, 8.72, 21.86], [3.29, 6.31, 22.39], [4.93, 7.25, 23.33], [3.29, 8.2, 24.28], [4.93, 5.78, 24.8], [3.29, 4.84, 25.75], [4.93, 8.72, 26.7], [4.28, 0.7, 51.81], [6.45, 1.12, 52.6], [3.15, 8.32, 52.09], [0.98, 9.0, 51.58], [4.39, 4.25, 50.45], [6.48, 4.46, 51.42], [0.67, 2.43, 50.97], [2.97, 2.55, 51.25], [6.21, 7.79, 50.11], [3.92, 7.89, 50.05], [3.07, 5.88, 49.5], [0.69, 5.73, 49.59], [4.05, 1.82, 49.19], [6.46, 1.76, 48.93], [3.16, 9.33, 48.49], [0.74, 9.22, 48.52], [4.03, 5.17, 47.45], [6.4, 5.21, 47.48], [3.15, 2.97, 47.11], [0.77, 3.06, 47.12], [4.08, 8.54, 46.4], [6.47, 8.58, 46.27], [0.67, 6.52, 45.86], [2.96, 6.52, 45.79], [6.25, 2.32, 45.13], [3.96, 2.33, 45.08], [3.18, 0.26, 44.67], [0.78, 0.3, 44.53], [4.06, 5.78, 43.8], [6.44, 5.87, 43.82], [3.11, 3.63, 43.45], [0.69, 3.65, 43.42], [3.97, 9.36, 42.46], [6.4, 9.37, 42.42], [3.15, 7.14, 42.05], [0.77, 7.22, 42.06], [4.08, 3.03, 41.35], [6.47, 3.08, 41.21], [0.67, 1.01, 40.8], [2.96, 1.01, 40.73], [6.25, 6.49, 40.08], [3.96, 6.49, 40.02], [3.18, 4.42, 39.61], [0.78, 4.46, 39.47], [4.06, 0.27, 38.74], [6.44, 0.37, 38.77], [3.11, 7.8, 38.39], [0.69, 7.82, 38.37], [3.97, 3.85, 37.4], [6.4, 3.86, 37.37], [3.15, 1.63, 36.99], [0.77, 1.72, 37.01], [4.08, 7.19, 36.29], [6.47, 7.24, 36.16], [0.67, 5.17, 35.74], [2.96, 5.17, 35.68], [6.25, 0.98, 35.02], [3.96, 0.98, 34.96], [3.18, 8.59, 34.55], [0.78, 8.63, 34.41], [4.06, 4.43, 33.69], [6.44, 4.53, 33.71], [3.1, 2.31, 33.38], [0.74, 2.35, 33.41], [4.0, 7.91, 32.31], [6.44, 7.81, 32.38], [3.17, 5.69, 31.81], [0.75, 5.69, 31.56], [3.97, 1.75, 31.26], [6.36, 1.67, 31.36], [0.6, 9.3, 30.88], [2.9, 9.36, 30.74], [6.25, 4.96, 29.51], [3.93, 4.98, 29.75], [3.2, 2.93, 29.37], [1.05, 3.2, 30.17], [4.13, 8.18, 29.16], [6.33, 8.89, 28.89], [3.09, 6.35, 28.15], [0.92, 6.84, 28.9]], "relaxed_positions_A": [[0.0, 1.47, 7.88], [1.64, 2.42, 8.83], [0.0, 3.37, 9.78], [1.64, 0.95, 10.3], [0.0, 4.84, 11.25], [1.64, 3.89, 12.19], [0.0, 1.47, 12.72], [1.64, 2.42, 13.66], [0.0, 3.37, 14.61], [1.64, 0.95, 15.13], [0.0, 4.84, 16.08], [1.64, 3.89, 17.03], [0.0, 1.47, 17.55], [1.64, 2.42, 18.5], [0.0, 3.37, 19.45], [1.64, 0.95, 19.97], [0.0, 4.84, 20.92], [1.65, 3.88, 21.84], [0.0, 1.45, 22.41], [1.65, 2.44, 23.34], [-0.0, 3.43, 24.21], [1.63, 1.05, 24.89], [0.04, -0.08, 25.76], [1.59, 3.9, 26.63], [0.0, 6.31, 7.88], [1.64, 7.25, 8.83], [0.0, 8.2, 9.78], [1.64, 5.78, 10.3], [0.0, 9.67, 11.25], [1.64, 8.72, 12.19], [0.0, 6.31, 12.72], [1.64, 7.25, 13.66], [0.0, 8.2, 14.61], [1.64, 5.78, 15.13], [0.0, 9.67, 16.08], [1.64, 8.72, 17.03], [0.0, 6.31, 17.55], [1.64, 7.25, 18.5], [0.0, 8.2, 19.45], [1.64, 5.78, 19.97], [0.0, 0.0, 20.92], [1.64, 8.7, 21.85], [0.0, 6.27, 22.41], [1.65, 7.22, 23.34], [0.01, 8.24, 24.22], [1.63, 5.86, 24.93], [-0.02, 4.75, 25.79], [1.74, 8.8, 26.55], [3.29, 1.47, 7.88], [4.93, 2.42, 8.83], [3.29, 3.37, 9.78], [4.93, 0.95, 10.3], [3.29, 4.84, 11.25], [4.93, 3.89, 12.19], [3.29, 1.47, 12.72], [4.93, 2.42, 13.66], [3.29, 3.37, 14.61], [4.93, 0.95, 15.13], [3.29, 4.84, 16.08], [4.93, 3.89, 17.03], [3.29, 1.47, 17.55], [4.93, 2.42, 18.5], [3.29, 3.37, 19.45], [4.93, 0.95, 19.97], [3.29, 4.84, 20.92], [4.93, 3.87, 21.84], [3.29, 1.44, 22.43], [4.93, 2.44, 23.34], [3.29, 3.41, 24.25], [4.98, 1.05, 24.89], [3.31, -0.01, 25.65], [4.94, 3.93, 26.65], [3.29, 6.31, 7.88], [4.93, 7.25, 8.83], [3.29, 8.2, 9.78], [4.93, 5.78, 10.3], [3.29, 9.67, 11.25], [4.93, 8.72, 12.19], [3.29, 6.31, 12.72], [4.93, 7.25, 13.66], [3.29, 8.2, 14.61], [4.93, 5.78, 15.13], [3.29, 9.67, 16.08], [4.93, 8.72, 17.03], [3.29, 6.31, 17.55], [4.93, 7.25, 18.5], [3.29, 8.2, 19.45], [4.93, 5.78, 19.97], [3.29, 0.0, 20.92], [4.94, 8.7, 21.85], [3.29, 6.26, 22.41], [4.94, 7.22, 23.35], [3.3, 8.25, 24.17], [4.94, 5.85, 24.92], [3.27, 4.77, 25.87], [4.91, 8.79, 26.53], [4.26, 0.7, 51.83], [6.42, 1.12, 52.62], [3.12, 8.32, 52.1], [0.95, 9.0, 51.6], [4.37, 4.24, 50.47], [6.46, 4.46, 51.43], [0.65, 2.42, 50.99], [2.94, 2.55, 51.26], [6.18, 7.79, 50.12], [3.9, 7.89, 50.06], [3.04, 5.88, 49.52], [0.67, 5.73, 49.61], [4.03, 1.82, 49.2], [6.43, 1.76, 48.94], [3.14, 9.33, 48.5], [0.71, 9.21, 48.53], [4.0, 5.16, 47.47], [6.38, 5.21, 47.49], [3.13, 2.97, 47.12], [0.75, 3.06, 47.14], [4.05, 8.53, 46.42], [6.44, 8.58, 46.28], [0.65, 6.51, 45.87], [2.94, 6.51, 45.81], [6.22, 2.32, 45.15], [3.94, 2.33, 45.09], [3.15, 0.26, 44.68], [0.76, 0.3, 44.54], [4.04, 5.78, 43.81], [6.42, 5.87, 43.84], [3.09, 3.63, 43.47], [0.66, 3.65, 43.44], [3.95, 9.36, 42.47], [6.38, 9.37, 42.44], [3.13, 7.13, 42.07], [0.75, 7.22, 42.08], [4.05, 3.03, 41.36], [6.44, 3.07, 41.23], [0.65, 1.01, 40.82], [2.94, 1.01, 40.75], [6.22, 6.48, 40.09], [3.94, 6.49, 40.04], [3.15, 4.42, 39.63], [0.76, 4.46, 39.49], [4.04, 0.27, 38.76], [6.42, 0.36, 38.78], [3.09, 7.79, 38.41], [0.66, 7.81, 38.38], [3.95, 3.85, 37.42], [6.38, 3.86, 37.38], [3.13, 1.62, 37.01], [0.75, 1.71, 37.02], [4.05, 7.19, 36.31], [6.44, 7.23, 36.17], [0.65, 5.17, 35.76], [2.94, 5.17, 35.69], [6.22, 0.97, 35.04], [3.94, 0.98, 34.98], [3.15, 8.58, 34.57], [0.76, 8.62, 34.43], [4.04, 4.43, 33.7], [6.42, 4.53, 33.72], [3.08, 2.31, 33.39], [0.72, 2.34, 33.43], [4.0, 7.94, 32.35], [6.42, 7.81, 32.38], [3.13, 5.73, 31.87], [0.74, 5.66, 31.59], [3.97, 1.75, 31.28], [6.35, 1.67, 31.37], [0.62, 9.3, 30.88], [2.9, 9.36, 30.75], [6.23, 4.95, 29.55], [3.91, 5.04, 29.82], [3.2, 2.98, 29.41], [1.05, 3.21, 30.22], [4.17, 8.24, 29.17], [6.37, 8.87, 28.87], [3.09, 6.41, 28.2], [0.9, 6.8, 28.91]], "largest_force_eV_per_A": 0.071}, "run_times": ["structure search with the learned potential PET-MAD and D3 (176 atoms): 230 s on 16 vCPUs (AMD EPYC).", "r²SCAN+rVV10 potentials and edges of a bulk crystal in our DFT code, 2 runs (6 to 16 atoms): 6 to 9 s each on 16 vCPUs (AMD EPYC).", "HSE06 band edges of a bulk crystal in our DFT code, 2 runs (6 to 16 atoms): 11 to 20 s each on 16 vCPUs (AMD EPYC, Intel Xeon).", "r²SCAN+rVV10 relaxation of a slab in our DFT code (176 atoms): 2,012 s on 60 vCPUs (Intel Xeon).", "r²SCAN+rVV10 single point of a slab in our DFT code (176 atoms): 384 s on 60 vCPUs (Intel Xeon).", "r²SCAN+rVV10 relaxation of a slab in our DFT code, 2 runs (80 to 96 atoms): 227 to 288 s each on 16 vCPUs (AMD EPYC, Intel Xeon).", "r²SCAN+rVV10 single point of a slab in our DFT code, 2 runs (80 to 96 atoms): 74 to 126 s each on 16 vCPUs (AMD EPYC, Intel Xeon)."]}